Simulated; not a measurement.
{"material": "Fd-3m Ti₂C(110) on Fm-3m Cs₂ZrCl₆(110)", "family": "metals on semiconductors and insulators", "design": {"substrate": "Cs2ZrCl6", "film": "Ti2C", "fit": 1}, "method": "One abrupt interface between two stoichiometric slabs in vacuum, at 0 K, with the film strained to the substrate. Indices are on the axes of each space group's standard setting. Each crystal was relaxed beforehand in r²SCAN+rVV10 in VASP. The learned potential PET-MAD ranked its faces and endings, and with D3 chose the arrangement, and but for magnetic metals and some other magnets set the film's thinning and inner displacements and each slab's far face, which DFT holds as they are. r²SCAN+rVV10 in our DFT code (PAW, 480 eV, dipole correction) relaxed up to 6 Å on each side of the interface, and the same atoms of each slab alone, for up to three pairs of endings. The values are those of the pair with the highest work of separation less the cost of its two cuts, which is the potential's less what the bare slabs gain in DFT. That pair's bare film is then compared, by its shape, with a table, made once beforehand, of the substrates that this library's calculations relaxed for the same cut of its face. Here the most like of them lies clearly above the lowest in a cell that tiles this one, of those with no more paired anions. So the film is also started from that lowest slab, strained to fit, and relaxed and run in the same way as the search's. It ends 0.12 J/m² lower, so the work of separation, the film's bare levels and the dipole are that film's. Band edges are those of the unstrained bulk crystals in HSE06, plus any spin–orbit shift, lined up by the atoms' potentials in each slab's middle, and followed to the interface along any field there. The spin–orbit shifts of Cs₂ZrCl₆ are from r²SCAN in VASP.", "check_against_measurements": {"summary": "The barriers were compared with published measurements on 249 pairs, whatever face was measured and with a pair's two barriers related by its measured gap, and were 0.45 eV off for electrons and 0.53 for holes (root mean square), with the largest misses on wide gaps. Their differences between two substrates under one metal beat predicting none, though for electrons only narrowly without the gaps of over 5 eV, but those between two metals on one substrate didn't: they were 0.44 eV off against 0.38, though 70% of those measured at 0.2 eV or more had the right sign. The works were compared with those of 62 pairs, mostly from liquid drops on ceramics or glass and then raised by 28% (the median by which the solid metals' calculated surface energies exceed their liquids' measured surface tensions), and were 0.76 J/m² too high on average, most of all on nitrides, SiC and diamond, and their differences were worse than predicting none (1.04 against 0.54 J/m²). The dipole is unchecked. Where two metals' barriers were calculated to differ by 0.65 eV or more, the measured difference was typically a third of that, so a ranking of metals is the calculation's, and may not hold in real contacts. The 25 electron barriers that were calculated at 0.6 eV or less, with 1.5 eV or more for holes, were 0.5 eV too low on average. About a fifth of the library was added after this comparison: most of its magnets, ordered alloys and semimetals, every crystal of over 24 atoms, and those with Pr, Nd or a noble gas. Eleven electron barriers with those metals, seven of them Cr's, were then 0.77 eV off, or 0.43 without Cr on BN, which was 2.2 eV too low. Three more were stopped unfinished.", "properties": {"electron barrier": {"bar": "missed, with an error in a change of substrate of 0.63 eV, against a bar of 0.40 and 1.31 for predicting no change", "least_change_taken_as_resolved": "0.65 eV"}, "hole barrier": {"bar": "missed, with an error in a change of substrate of 0.80 eV, against a bar of 0.40 and 1.71 for predicting no change", "least_change_taken_as_resolved": "0.8 eV"}}, "failed": {"a barrier's change between two metals on one substrate": "an error of 0.44 eV, against a bar of 0.40 and 0.38 for predicting no change", "work of separation": "an error in a change of 1.04 J/m², against a bar of 0.45 and 0.54 for predicting no change"}}, "known_limit": "Against measurements of liquid metals on crystals with a gap, this method's works of separation did worse than predicting no change. They are those of ideal, clean faces, and can be many times the measured ones, above all on diamond, SiC and nitrides. Our DFT code often warns that a k-mesh, which is shifted off Γ, lacks the crystal's symmetry. For 107 bulk crystals with that warning, the HSE06 gaps were within 0.1 eV of VASP's. Its effect on the slabs is untested.", "warnings": ["Nothing tests how far the two crystals would react in time, or whether this interface could be grown. Other faces, endings or oxygen contents can give very different values."], "caution": "Some of these results are doubtful; see the notes after them.", "substrate": {"formula": "Cs2ZrCl6", "space_group": "Fm-3m", "lattice_lengths_A": [10.317, 10.317, 10.317], "face": "(110)", "cells_in_the_ending": 1, "outer_planes_before_relaxing": "Cl₂, Cs₂ZrCl₂ at 1.7 Å (the cut goes through a plane of Cl₄, and leaves it partly filled, with Cl₂)", "on_the_relaxed_bare_face": "each element's outermost atom lies at a depth of 0.0 Å for Cl, 1.6 Å for Zr and 1.8 Å for Cs", "hse06_gap_eV": 4.92, "r2scan_rvv10_gap_without_spin_orbit_coupling_eV": 4.04, "spin_orbit_coupling_included": true, "bare_ionisation_energy_eV": 8.16, "bare_electron_affinity_eV": 3.23}, "film": {"formula": "Ti2C", "space_group": "Fd-3m", "lattice_lengths_A": [8.612, 8.612, 8.612], "face": "(110)", "cells_in_the_ending": 1, "outer_planes_before_relaxing": "Ti₂C, Ti₄C₂ at 1.5 Å, Ti₄C₂ at 3.0 Å (the cut goes through a plane of Ti₄C₂, and leaves it partly filled, with Ti₂C)", "on_the_relaxed_bare_face": "each element's outermost atom lies at a depth of 0.0 Å for Ti and 1.3 Å for C", "note": "The lattice lengths are the unstrained crystal's, and the bare levels the strained film's.", "bare_work_function_eV": 3.64}, "fit": "3 cells of Ti₂C(110) on 2 of Cs₂ZrCl₆(110), with [1-1-2] along [001], in 150.5 Å² and 234 atoms; the film is strained by −2.2% and −2.2% in the plane and +1.5% along its normal", "values": {"electron_barrier_eV": null, "hole_barrier_eV": null, "work_of_separation_J_per_m2": null, "shortest_distance_across_A": null, "interface_dipole_eV": null}, "standard_errors": {}, "definitions": {"electron_barrier_eV": "The substrate's conduction edge less the Fermi level.", "hole_barrier_eV": "The Fermi level less the substrate's valence edge.", "work_of_separation_J_per_m2": "The energy to part the interface into two relaxed slabs, with the film still strained.", "shortest_distance_across_A": "The shortest distance between an atom of the substrate and one of the film.", "interface_dipole_eV": "How far joining raises the film's levels against the substrate's, from where a common vacuum level puts them."}, "search": ["Cs₂ZrCl₆ ends, before relaxing and in one cell of its face, in Cl₂, Cs₂ZrCl₂ at 1.7 Å (the cut goes through a plane of Cl₄, and leaves it partly filled, with Cl₂)", "Ti₂C ends, before relaxing and in one cell of its face, in Ti₂C, Ti₄C₂ at 1.5 Å, Ti₄C₂ at 3.0 Å (the cut goes through a plane of Ti₄C₂, and leaves it partly filled, with Ti₂C)"], "other_endings": null, "bonding": null, "structure": {"cell_A": [[0.0, 10.317, 0.0], [-14.591, 0.0, 0.0], [0.0, 0.0, 44.8]], "symbols": "Cl Cl Cs Cs Zr Cl Cl Cl Cl Cl Cl Cs Cs Zr Cl Cl Cl Cl Cl Cl Cs Cs Zr Cl Cl Cl Cl Cl Cl Cs Cs Zr Cl Cl Cl Cl Cl Cl Cs Cs Zr Cl Cl Cl Cl Cl Cl Cs Cs Zr Cl Cl Cl Cl Cl Cl Cs Cs Zr Cl Cl Cl Cl Cl Cl Cs Cs Zr Cl Cl Cl Cl Cl Cl Cs Cs Zr Cl Cl Cl Cl Cl Cl Cs Cs Zr Cl Cl Cl Cl C Ti Ti Ti Ti Ti Ti C C Ti Ti C C Ti Ti Ti Ti Ti Ti C C Ti Ti C C Ti Ti Ti Ti Ti Ti C C Ti Ti C C Ti Ti Ti Ti Ti Ti C C Ti Ti C C Ti Ti Ti Ti Ti Ti C C Ti Ti C C Ti Ti Ti Ti Ti Ti C C Ti Ti C C Ti Ti Ti Ti Ti Ti C C Ti Ti C C Ti Ti Ti Ti Ti Ti C C Ti Ti C C Ti Ti Ti Ti Ti Ti C C Ti Ti C C Ti Ti Ti Ti Ti Ti C C Ti Ti C C Ti Ti Ti Ti Ti Ti C C Ti Ti C C Ti Ti Ti Ti Ti Ti C C Ti Ti C", "substrate_atoms": 90, "positions_from_the_learned_potential_A": [[-1.8, 0.0, 6.91], [-5.5, 10.31, 6.9], [-3.65, 2.44, 8.74], [-3.65, 7.87, 8.72], [-7.3, 0.0, 8.55], [-7.3, 7.84, 8.63], [-7.3, 2.48, 8.63], [-5.59, 10.32, 10.38], [-1.72, 10.31, 10.38], [-5.38, 5.16, 10.52], [-1.92, 5.15, 10.53], [-7.29, 7.76, 12.27], [-7.29, 2.56, 12.27], [-3.65, 5.16, 12.3], [-3.65, 2.69, 12.32], [-3.65, 7.63, 12.31], [-1.9, 5.16, 14.05], [-5.4, 5.16, 14.05], [-1.75, 10.32, 14.19], [-5.55, 10.32, 14.19], [-3.65, 2.58, 15.94], [-3.65, 7.74, 15.94], [-7.3, 0.0, 15.94], [-7.3, 7.84, 15.94], [-7.3, 2.47, 15.94], [-5.55, 0.0, 17.69], [-1.75, 0.0, 17.69], [-5.4, 5.16, 17.84], [-1.9, 5.16, 17.84], [-7.28, 7.73, 19.53], [-7.26, 2.51, 19.48], [-3.65, 5.19, 19.55], [-3.58, 2.7, 19.63], [-3.73, 7.64, 19.67], [-1.9, 5.29, 21.37], [-5.45, 4.96, 21.29], [-1.5, 0.44, 21.83], [-6.96, 7.58, 23.14], [-3.21, 2.79, 23.11], [-4.34, 6.11, 24.17], [-7.15, 9.79, 24.18], [-8.88, 6.25, 25.32], [-6.54, 1.95, 23.71], [-4.55, 9.83, 23.86], [-1.7, 8.33, 23.82], [-9.1, 0.0, 6.91], [-12.8, 10.31, 6.9], [-10.94, 2.44, 8.74], [-10.94, 7.87, 8.72], [-0.0, 0.0, 8.55], [-0.0, 7.84, 8.63], [-0.0, 2.48, 8.63], [-12.88, 10.32, 10.38], [-9.01, 10.31, 10.38], [-12.68, 5.16, 10.52], [-9.21, 5.15, 10.53], [-14.59, 7.76, 12.27], [-14.59, 2.56, 12.27], [-10.94, 5.16, 12.3], [-10.95, 2.69, 12.32], [-10.94, 7.63, 12.31], [-9.19, 5.16, 14.05], [-12.69, 5.16, 14.05], [-9.05, 10.32, 14.19], [-12.84, 10.32, 14.19], [-10.94, 2.58, 15.94], [-10.94, 7.74, 15.94], [-14.59, 0.0, 15.94], [-14.59, 7.84, 15.94], [-14.59, 2.47, 15.94], [-12.84, 0.0, 17.69], [-9.05, 0.0, 17.69], [-12.69, 5.16, 17.84], [-9.19, 5.16, 17.84], [-0.04, 7.89, 19.7], [-0.02, 2.63, 19.49], [-10.95, 5.11, 19.54], [-10.99, 2.63, 19.41], [-10.92, 7.59, 19.56], [-9.19, 4.89, 21.34], [-12.6, 5.11, 21.42], [-8.49, 10.28, 21.97], [-13.01, 9.58, 22.81], [-11.05, 2.05, 22.6], [-10.45, 7.68, 22.85], [-0.37, 0.29, 24.08], [-0.25, 5.5, 24.73], [-14.1, 2.56, 23.66], [-12.77, 0.79, 26.32], [-9.28, 0.55, 25.27], [-6.66, 9.4, 37.9], [-5.42, 6.0, 37.81], [-7.77, 7.84, 37.86], [-0.57, 0.09, 36.42], [-2.85, 6.92, 36.51], [-2.88, 1.73, 36.42], [-5.42, 8.73, 36.51], [-6.58, 6.94, 36.44], [-4.15, 5.22, 36.44], [-7.78, 7.82, 34.98], [-5.38, 6.06, 34.98], [-1.72, 0.91, 34.91], [-1.71, 6.09, 34.95], [-0.52, 7.78, 34.79], [-2.93, 9.53, 34.81], [-5.42, 8.7, 33.39], [-2.89, 1.73, 33.38], [-2.88, 6.91, 33.39], [-0.56, 0.08, 33.38], [-1.72, 8.65, 33.36], [-4.15, 0.06, 33.36], [-2.92, 9.54, 31.93], [-0.52, 7.77, 31.93], [-1.72, 6.08, 31.84], [-1.72, 0.92, 31.84], [-5.39, 6.05, 31.75], [-2.92, 4.38, 31.75], [-0.55, 0.11, 30.28], [-2.9, 6.89, 30.32], [-2.88, 1.74, 30.28], [-5.43, 8.69, 30.29], [-6.59, 6.94, 30.32], [-4.16, 5.21, 30.33], [-2.92, 4.37, 28.88], [-5.39, 6.06, 28.89], [-1.71, 0.93, 28.72], [-1.72, 6.06, 28.81], [-0.55, 7.77, 28.71], [-2.93, 9.55, 28.65], [-5.49, 8.69, 27.23], [-2.85, 1.74, 27.17], [-2.96, 6.91, 27.41], [-0.56, 0.07, 27.2], [-1.75, 8.64, 27.23], [-4.15, 0.02, 27.17], [-2.87, 9.55, 25.75], [-0.61, 7.69, 25.88], [-1.71, 0.87, 25.62], [-11.53, 2.53, 37.9], [-10.29, 9.44, 37.81], [-12.63, 0.96, 37.86], [-5.43, 3.53, 36.42], [-7.71, 0.04, 36.51], [-7.74, 5.17, 36.42], [-10.28, 1.85, 36.51], [-11.44, 0.06, 36.44], [-9.01, 8.66, 36.44], [-12.64, 0.94, 34.98], [-10.25, 9.5, 34.98], [-6.59, 4.35, 34.91], [-6.57, 9.53, 34.95], [-5.38, 0.9, 34.79], [-7.79, 2.65, 34.81], [-10.28, 1.82, 33.39], [-7.76, 5.17, 33.38], [-7.75, 0.03, 33.39], [-5.42, 3.52, 33.38], [-6.59, 1.78, 33.36], [-9.02, 3.49, 33.36], [-7.78, 2.66, 31.93], [-5.39, 0.89, 31.93], [-6.59, 9.51, 31.84], [-6.58, 4.36, 31.84], [-10.25, 9.49, 31.75], [-7.78, 7.82, 31.75], [-5.41, 3.54, 30.31], [-7.75, 0.02, 30.29], [-7.75, 5.19, 30.29], [-10.28, 1.81, 30.29], [-11.45, 0.06, 30.31], [-9.02, 8.66, 30.32], [-7.79, 7.83, 28.87], [-10.24, 9.49, 28.89], [-6.57, 4.36, 28.77], [-6.59, 9.52, 28.74], [-5.36, 0.89, 28.64], [-7.77, 2.66, 28.66], [-10.24, 1.83, 27.22], [-7.66, 5.19, 27.16], [-7.74, 0.02, 27.2], [-5.35, 3.57, 27.26], [-6.55, 1.78, 27.2], [-8.99, 3.53, 27.17], [-7.62, 2.74, 25.78], [-5.3, 0.97, 25.79], [-6.47, 4.32, 25.85], [-1.8, 5.96, 37.9], [-0.56, 2.56, 37.81], [-2.91, 4.4, 37.86], [-10.3, 6.97, 36.42], [-12.57, 3.48, 36.51], [-12.61, 8.61, 36.42], [-0.55, 5.29, 36.51], [-1.71, 3.5, 36.44], [-13.88, 1.78, 36.44], [-2.92, 4.38, 34.98], [-0.52, 2.62, 34.98], [-11.45, 7.79, 34.91], [-11.44, 2.65, 34.95], [-10.25, 4.34, 34.79], [-12.65, 6.09, 34.81], [-0.55, 5.26, 33.39], [-12.62, 8.61, 33.38], [-12.61, 3.47, 33.39], [-10.29, 6.96, 33.38], [-11.45, 5.21, 33.36], [-13.88, 6.93, 33.36], [-12.65, 6.1, 31.93], [-10.25, 4.33, 31.93], [-11.45, 2.64, 31.84], [-11.45, 7.8, 31.84], [-0.52, 2.61, 31.75], [-12.65, 0.94, 31.75], [-10.29, 6.98, 30.27], [-12.61, 3.45, 30.29], [-12.61, 8.63, 30.29], [-0.56, 5.23, 30.32], [-1.72, 3.49, 30.33], [-13.87, 1.78, 30.31], [-12.64, 0.94, 28.87], [-0.52, 2.64, 28.88], [-11.46, 7.83, 28.72], [-11.43, 2.63, 28.74], [-10.23, 4.33, 28.68], [-12.65, 6.09, 28.71], [-0.63, 5.22, 27.26], [-12.67, 8.61, 27.16], [-12.61, 3.42, 27.23], [-10.35, 7.03, 27.14], [-11.45, 5.21, 27.24], [-13.92, 6.91, 27.29], [-12.71, 6.09, 25.86], [-10.3, 4.33, 25.83], [-11.64, 7.7, 25.77]], "relaxed_positions_A": [[-1.8, 0.0, 6.91], [-5.5, 10.31, 6.9], [-3.65, 2.44, 8.74], [-3.65, 7.87, 8.72], [-7.3, 0.0, 8.55], [-7.3, 7.84, 8.63], [-7.3, 2.48, 8.63], [-5.59, 10.32, 10.38], [-1.72, 10.31, 10.38], [-5.38, 5.16, 10.52], [-1.92, 5.15, 10.53], [-7.29, 7.76, 12.27], [-7.29, 2.56, 12.27], [-3.65, 5.16, 12.3], [-3.65, 2.69, 12.32], [-3.65, 7.63, 12.31], [-1.9, 5.16, 14.05], [-5.4, 5.16, 14.05], [-1.75, 10.32, 14.19], [-5.55, 10.32, 14.19], [-3.65, 2.58, 15.94], [-3.65, 7.74, 15.94], [-7.3, 0.0, 15.94], [-7.3, 7.84, 15.94], [-7.3, 2.47, 15.94], [-5.55, 0.0, 17.69], [-1.75, 0.0, 17.69], [-5.4, 5.16, 17.84], [-1.9, 5.16, 17.84], [-7.3, 7.73, 19.62], [-7.28, 2.51, 19.59], [-3.64, 5.19, 19.57], [-3.58, 2.7, 19.6], [-3.73, 7.65, 19.63], [-1.89, 5.3, 21.34], [-5.46, 4.98, 21.26], [-1.62, 0.37, 21.78], [-7.0, 7.65, 23.11], [-3.13, 2.83, 23.19], [-4.39, 6.11, 24.19], [-7.16, 9.9, 24.12], [-8.86, 6.22, 25.27], [-6.55, 2.06, 23.6], [-4.57, 9.84, 23.82], [-1.67, 8.29, 23.78], [-9.1, 0.0, 6.91], [-12.8, 10.31, 6.9], [-10.94, 2.44, 8.74], [-10.94, 7.87, 8.72], [-0.0, 0.0, 8.55], [-0.0, 7.84, 8.63], [-0.0, 2.48, 8.63], [-12.88, 10.32, 10.38], [-9.01, 10.31, 10.38], [-12.68, 5.16, 10.52], [-9.21, 5.15, 10.53], [-14.59, 7.76, 12.27], [-14.59, 2.56, 12.27], [-10.94, 5.16, 12.3], [-10.95, 2.69, 12.32], [-10.94, 7.63, 12.31], [-9.19, 5.16, 14.05], [-12.69, 5.16, 14.05], [-9.05, 10.32, 14.19], [-12.84, 10.32, 14.19], [-10.94, 2.58, 15.94], [-10.94, 7.74, 15.94], [-14.59, 0.0, 15.94], [-14.59, 7.84, 15.94], [-14.59, 2.47, 15.94], [-12.84, 0.0, 17.69], [-9.05, 0.0, 17.69], [-12.69, 5.16, 17.84], [-9.19, 5.16, 17.84], [-0.06, 7.98, 19.91], [-0.01, 2.6, 19.67], [-10.95, 5.13, 19.56], [-10.99, 2.64, 19.45], [-10.92, 7.61, 19.53], [-9.18, 4.95, 21.32], [-12.63, 5.17, 21.4], [-8.51, 10.35, 21.86], [-13.02, 9.63, 22.65], [-11.05, 2.1, 22.75], [-10.46, 7.75, 22.87], [-0.4, 0.24, 24.06], [-0.22, 5.45, 24.69], [-14.23, 2.53, 23.49], [-12.85, 0.79, 26.26], [-9.26, 0.49, 25.24], [-6.65, 9.4, 37.92], [-5.41, 5.99, 37.83], [-7.75, 7.83, 37.88], [-0.55, 0.09, 36.44], [-2.83, 6.91, 36.53], [-2.86, 1.72, 36.44], [-5.4, 8.73, 36.53], [-6.56, 6.93, 36.46], [-4.13, 5.22, 36.46], [-7.76, 7.82, 35.0], [-5.37, 6.05, 35.0], [-1.71, 0.9, 34.93], [-1.69, 6.08, 34.97], [-0.5, 7.77, 34.81], [-2.91, 9.52, 34.83], [-5.4, 8.7, 33.41], [-2.88, 1.73, 33.4], [-2.87, 6.9, 33.41], [-0.54, 0.08, 33.39], [-1.71, 8.65, 33.38], [-4.14, 0.05, 33.38], [-2.9, 9.54, 31.95], [-0.51, 7.76, 31.95], [-1.71, 6.07, 31.86], [-1.7, 0.91, 31.86], [-5.37, 6.05, 31.77], [-2.9, 4.38, 31.77], [-0.54, 0.11, 30.29], [-2.88, 6.88, 30.33], [-2.86, 1.73, 30.29], [-5.42, 8.68, 30.3], [-6.58, 6.93, 30.33], [-4.14, 5.21, 30.34], [-2.91, 4.36, 28.9], [-5.37, 6.06, 28.89], [-1.68, 0.93, 28.71], [-1.7, 6.06, 28.81], [-0.52, 7.76, 28.71], [-2.91, 9.55, 28.66], [-5.49, 8.68, 27.24], [-2.85, 1.7, 27.16], [-2.94, 6.89, 27.4], [-0.57, 0.04, 27.16], [-1.75, 8.61, 27.24], [-4.14, 0.01, 27.17], [-2.9, 9.48, 25.75], [-0.63, 7.64, 25.86], [-1.76, 0.83, 25.59], [-11.51, 2.52, 37.92], [-10.27, 9.43, 37.83], [-12.62, 0.95, 37.88], [-5.42, 3.53, 36.44], [-7.69, 0.03, 36.53], [-7.73, 5.16, 36.44], [-10.26, 1.85, 36.53], [-11.42, 0.06, 36.46], [-8.99, 8.66, 36.46], [-12.63, 0.94, 35.0], [-10.23, 9.49, 35.0], [-6.57, 4.34, 34.93], [-6.56, 9.52, 34.97], [-5.37, 0.9, 34.81], [-7.77, 2.65, 34.83], [-10.26, 1.82, 33.41], [-7.74, 5.17, 33.4], [-7.73, 0.02, 33.41], [-5.41, 3.52, 33.39], [-6.57, 1.77, 33.38], [-9.0, 3.49, 33.38], [-7.77, 2.66, 31.95], [-5.37, 0.88, 31.95], [-6.57, 9.51, 31.86], [-6.57, 4.35, 31.86], [-10.24, 9.48, 31.77], [-7.77, 7.82, 31.77], [-5.4, 3.54, 30.32], [-7.74, 0.01, 30.31], [-7.72, 5.18, 30.31], [-10.27, 1.8, 30.3], [-11.43, 0.05, 30.32], [-9.0, 8.65, 30.32], [-7.77, 7.83, 28.87], [-10.21, 9.49, 28.88], [-6.56, 4.35, 28.76], [-6.57, 9.53, 28.76], [-5.35, 0.9, 28.64], [-7.76, 2.64, 28.66], [-10.26, 1.84, 27.16], [-7.61, 5.19, 27.14], [-7.71, 0.01, 27.17], [-5.31, 3.58, 27.26], [-6.52, 1.8, 27.19], [-8.95, 3.52, 27.16], [-7.59, 2.74, 25.76], [-5.27, 1.0, 25.76], [-6.42, 4.32, 25.85], [-1.78, 5.96, 37.92], [-0.54, 2.55, 37.83], [-2.89, 4.39, 37.88], [-10.28, 6.96, 36.44], [-12.56, 3.47, 36.53], [-12.59, 8.6, 36.44], [-0.54, 5.29, 36.53], [-1.7, 3.5, 36.46], [-13.86, 1.78, 36.46], [-2.9, 4.38, 35.0], [-0.5, 2.61, 35.0], [-11.43, 7.78, 34.93], [-11.42, 2.65, 34.97], [-10.23, 4.33, 34.81], [-12.64, 6.09, 34.83], [-0.53, 5.26, 33.41], [-12.61, 8.61, 33.4], [-12.59, 3.46, 33.41], [-10.27, 6.96, 33.39], [-11.43, 5.21, 33.38], [-13.86, 6.93, 33.38], [-12.63, 6.1, 31.95], [-10.24, 4.32, 31.95], [-11.43, 2.63, 31.86], [-11.43, 7.79, 31.86], [-0.51, 2.61, 31.77], [-12.63, 0.94, 31.77], [-10.27, 6.99, 30.28], [-12.59, 3.44, 30.29], [-12.59, 8.62, 30.29], [-0.55, 5.22, 30.33], [-1.71, 3.48, 30.34], [-13.86, 1.77, 30.31], [-12.63, 0.92, 28.87], [-0.52, 2.65, 28.88], [-11.45, 7.83, 28.71], [-11.41, 2.63, 28.73], [-10.2, 4.32, 28.68], [-12.63, 6.08, 28.7], [-0.64, 5.22, 27.23], [-12.65, 8.62, 27.13], [-12.52, 3.39, 27.16], [-10.33, 7.05, 27.12], [-11.42, 5.22, 27.23], [-13.9, 6.89, 27.26], [-12.7, 6.06, 25.85], [-10.25, 4.35, 25.86], [-11.64, 7.69, 25.75]], "largest_force_eV_per_A": 0.024}, "notes_on_the_results": {"warnings": ["Cs₂ZrCl₆'s bare levels, and so the dipole, are those of its partly filled plane, and may be far from a real surface's. So may the line-up, where the crystals hardly bond.", "The joined cell has rearranged, moving an atom of Cl in Cs₂ZrCl₆ by 3.4 Å, and another search could end elsewhere.", "The crystals have begun to react or mix, and the values include that. These atoms have lost at least half of their shortest bonds to their own crystal, and are bonded to the other: 2 Cl of Cs₂ZrCl₆ (from Zr to Ti).", "Alone, the slab of Ti₂C has rearranged, moving an atom of C by 3.0 Å. Its bare levels are that slab's, and the work is measured against it.", "The joined cell is the search's own, and wasn't started again from the lower bare film, so it may not be the lowest. A lower one would have a higher work, and could have another line-up and dipole.", "The comparison with measurements had each search's own bare slabs and joined cell, so it doesn't test a work that is found this way."], "why_null": "Values of electron_barrier_eV, hole_barrier_eV, work_of_separation_J_per_m2, shortest_distance_across_A, interface_dipole_eV, other_endings and bonding that aren't known to be sound are left out."}, "run_times": ["structure search with the learned potential PET-MAD and D3 (234 atoms): 928 s on 16 vCPUs (AMD EPYC).", "r²SCAN+rVV10 potentials and edges of a bulk crystal in our DFT code (9 atoms): 8 s on 16 vCPUs (AMD EPYC).", "HSE06 band edges of a bulk crystal in our DFT code (9 atoms): 10 s on 16 vCPUs (AMD EPYC).", "r²SCAN+rVV10 relaxation of a slab in our DFT code, 6 runs (90 to 234 atoms): 85 to 3,925 s each on 16 vCPUs (AMD EPYC, Intel Xeon).", "r²SCAN+rVV10 single point of a slab in our DFT code, 2 runs (234 atoms): 286 to 892 s each on 60 vCPUs (AMD EPYC).", "r²SCAN+rVV10 single point of a slab in our DFT code, 3 runs (90 to 144 atoms): 74 to 389 s each on 16 vCPUs (AMD EPYC, Intel Xeon).", "r²SCAN+rVV10 relaxation of the film that starts from the table's slab in our DFT code (144 atoms): 176 s on 16 vCPUs (Intel Xeon).", "r²SCAN+rVV10 single point of the film that starts from the table's slab in our DFT code (144 atoms): 90 s on 16 vCPUs (Intel Xeon).", "HSE06 band edges of Cs₂ZrCl₆, at listed points and over the zone, in our DFT code (9 atoms): 13 s on 16 vCPUs (Intel Xeon)."]}